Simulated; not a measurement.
{"material": "P6₃/mmc CuScO₂(11-20) on Fd-3m Ge(100)", "family": "junctions of semiconductors and insulators", "design": {"substrate": "Ge", "film": "CuScO2", "fit": 1}, "method": "One abrupt interface between two stoichiometric slabs in vacuum, at 0 K, with the film strained to the substrate. Indices are on the axes of each space group's standard setting. Each crystal was relaxed beforehand in r²SCAN+rVV10 in VASP. The learned potential PET-MAD ranked its faces and endings, and with D3 chose the arrangement, and but for magnetic metals and some other magnets set the film's thinning and inner displacements and each slab's far face, which DFT holds as they are. r²SCAN+rVV10 in our DFT code (PAW, 480 eV, dipole correction) relaxed up to 6 Å on each side of the interface, and the same atoms of each slab alone, for up to three pairs of endings. The values are those of the pair with the highest work of separation less the cost of its two cuts, which is the potential's less what the bare slabs gain in DFT. Band edges are those of the unstrained bulk crystals in HSE06, plus any spin–orbit shift from r²SCAN in VASP, lined up by the atoms' potentials in each slab's middle, and followed to the interface along any field there.", "check_against_measurements": {"summary": "The valence offsets were compared with published measurements on 103 pairs, whatever face was measured, and the conduction offsets on 40, many of them derived from measured gaps. They were 0.91 and 0.93 eV off (root mean square). Half of the valence offsets were within 0.38 eV, but 19 missed by over 1 eV, and the worst by 3.9 eV. Sorted afterwards, those with a face that is said to be made neutral by a partly filled plane, or with a warning of a field, did no better than predicting no change, and those with a gap of over 6 eV were about 1.2 eV off. The work and the dipole are unchecked. About a fifth of the library was added after this comparison: most of its magnets, ordered alloys and semimetals, every crystal of over 24 atoms, and those with Pr, Nd or a noble gas.", "properties": {"valence offset": {"bar": "missed, with a mean error in a change of 0.92 eV, against a bar of 0.35 and 1.76 for predicting no change", "least_change_taken_as_resolved": "0.95 eV"}, "conduction offset": {"bar": "missed, with a mean error in a change of 0.70 eV, against a bar of 0.35 and 1.42 for predicting no change", "least_change_taken_as_resolved": "0.95 eV"}}}, "known_limit": "Our DFT code often warns that a k-mesh, which is shifted off Γ, lacks the crystal's symmetry. For 107 bulk crystals with that warning, the HSE06 gaps were within 0.1 eV of VASP's. Its effect on the slabs is untested.", "warnings": ["Nothing tests how far the two crystals would react in time, or whether this interface could be grown. Other faces, endings or oxygen contents can give very different values."], "substrate": {"formula": "Ge", "space_group": "Fd-3m", "lattice_lengths_A": [5.658, 5.658, 5.658], "face": "(100)", "cells_in_the_ending": 1, "outer_planes_before_relaxing": "Ge, Ge at 1.4 Å, Ge at 2.8 Å", "hse06_gap_eV": 0.67, "r2scan_rvv10_gap_without_spin_orbit_coupling_eV": 0.44, "spin_orbit_coupling_included": true, "bare_ionisation_energy_eV": 4.52, "bare_electron_affinity_eV": 3.85}, "film": {"formula": "CuScO2", "space_group": "P6_3/mmc", "lattice_lengths_A": [3.212, 3.212, 11.378], "face": "(11-20)", "cells_in_the_ending": 1, "outer_planes_before_relaxing": "Cu₂Sc₂O₄, Cu₂Sc₂O₄ at 1.6 Å", "on_the_relaxed_bare_face": "each element's outermost atom lies at a depth of 0.0 Å for O, 0.1 Å for Cu and 0.1 Å for Sc", "note": "The lattice lengths are the unstrained crystal's, and the bare levels the strained film's.", "hse06_gap_eV": 3.65, "r2scan_rvv10_gap_without_spin_orbit_coupling_eV": 2.55, "spin_orbit_coupling_included": true, "bare_ionisation_energy_eV": 4.95, "bare_electron_affinity_eV": 1.3}, "fit": "1 cell of CuScO₂(11-20) on 4 of Ge(100), with [1-100] along [001], in 64.0 Å² and 168 atoms; the film is strained by +1.7% and −0.5% in the plane and −0.1% along its normal", "values": {"valence_offset_eV": -1.87, "conduction_offset_eV": 1.11, "work_of_separation_J_per_m2": 0.94, "shortest_distance_across_A": 1.87, "interface_dipole_eV": -1.44, "alignment": "straddling (type I), with the lower conduction edge in Ge and the higher valence edge in Ge"}, "standard_errors": {}, "definitions": {"valence_offset_eV": "The film's valence edge less the substrate's.", "conduction_offset_eV": "The film's conduction edge less the substrate's.", "work_of_separation_J_per_m2": "The energy to part the interface into two relaxed slabs, with the film still strained.", "shortest_distance_across_A": "The shortest distance between an atom of the substrate and one of the film.", "interface_dipole_eV": "How far joining raises the film's levels against the substrate's, from where a common vacuum level puts them."}, "search": ["the learned potential PET-MAD, with D3's dispersion, relaxed 32 placings, and has a work of separation of 0.99 J/m² for this one", "Ge ends, before relaxing and in one cell of its face, in Ge, Ge at 1.4 Å, Ge at 2.8 Å", "CuScO₂ ends, before relaxing and in one cell of its face, in Cu₂Sc₂O₄, Cu₂Sc₂O₄ at 1.6 Å", "the far face of Ge, away from the interface, is capped with hydrogen, which the count of atoms includes"], "other_endings": [], "bonding": "shortest distance across 1.87 Å (O–Ge, the film's atom first); contacts within 1.17 times their covalent radii and 0.7 Å of both atoms' shortest: O–Ge 4.7 per nm² at 1.87–1.92 Å, Cu–Ge 6.2 per nm² at 2.37–2.80 Å, Sc–Ge 3.1 per nm² at 2.91–3.05 Å", "structure": {"cell_A": [[4.001, 4.001, 0.0], [-8.002, 8.002, 0.0], [0.0, 0.0, 56.0]], "symbols": "Ge Ge Ge Ge Ge Ge Ge Ge Ge Ge Ge Ge Ge Ge Ge Ge H H Ge Ge Ge Ge Ge Ge Ge Ge Ge Ge Ge Ge Ge Ge Ge Ge H H Ge Ge Ge Ge Ge Ge Ge Ge Ge Ge Ge Ge Ge Ge Ge Ge H H Ge Ge Ge Ge Ge Ge Ge Ge Ge Ge Ge Ge Ge Ge Ge Ge H H Cu Cu Sc Sc O O O O Cu Cu Sc Sc O O O O Cu Cu Sc Sc O O O O Cu Cu Sc Sc O O O O Cu Cu Sc Sc O O O O Cu Cu Sc Sc O O O O Cu Cu Sc Sc O O O O Cu Cu Sc Sc O O O O Cu Cu Sc Sc O O O O Cu Cu Sc Sc O O O O Cu Cu Sc Sc O O O O Cu Cu Sc Sc O O O O", "substrate_atoms": 72, "positions_from_the_learned_potential_A": [[-4.0, 6.01, 8.32], [-4.0, 4.01, 9.7], [-2.0, 4.01, 11.11], [-2.0, 6.01, 12.53], [-4.0, 6.0, 13.95], [-4.0, 8.0, 15.36], [-2.0, 8.0, 16.78], [-2.0, 6.0, 18.19], [-4.0, 6.0, 19.6], [-4.0, 4.0, 21.02], [-2.0, 4.0, 22.43], [-2.0, 6.0, 23.85], [-4.01, 6.04, 25.28], [-0.06, 8.04, 26.66], [-2.02, 3.86, 28.02], [-1.34, 5.83, 29.36], [-2.81, 6.02, 7.38], [-5.19, 6.01, 7.38], [-4.0, 10.01, 8.32], [-4.0, 8.01, 9.7], [-2.0, 8.01, 11.11], [-6.0, 6.01, 12.53], [-4.0, 10.0, 13.95], [-4.0, 12.0, 15.36], [-6.0, 8.0, 16.78], [-6.0, 6.0, 18.19], [-4.0, 10.0, 19.6], [-4.0, 8.0, 21.02], [-2.0, 8.0, 22.43], [-2.0, 10.0, 23.85], [-4.0, 9.99, 25.3], [-3.98, 8.02, 26.78], [-1.96, 8.06, 28.24], [-5.48, 6.1, 29.61], [-2.81, 10.02, 7.38], [-5.19, 10.01, 7.38], [0.01, 2.01, 8.32], [0.0, 0.01, 9.7], [-6.0, 8.01, 11.11], [2.0, 2.0, 12.53], [-0.0, 2.0, 13.95], [-0.0, 4.0, 15.36], [2.0, 4.0, 16.78], [-6.0, 10.0, 18.19], [0.0, 2.0, 19.6], [0.0, 0.0, 21.02], [-6.0, 8.0, 22.43], [-6.0, 10.0, 23.85], [0.01, 1.94, 25.23], [-0.01, 0.01, 26.72], [-6.02, 7.96, 28.19], [1.95, 2.11, 29.47], [1.19, 2.02, 7.38], [-1.19, 2.01, 7.38], [0.01, 6.01, 8.32], [0.0, 4.01, 9.7], [2.0, 4.01, 11.11], [-2.0, 2.0, 12.53], [-0.0, 6.0, 13.95], [-0.0, 8.0, 15.36], [-2.0, 4.0, 16.78], [-2.0, 2.0, 18.19], [0.0, 6.0, 19.6], [-0.0, 4.0, 21.02], [2.0, 4.0, 22.43], [2.0, 6.0, 23.85], [-0.01, 6.0, 25.27], [-0.03, 3.92, 26.61], [1.92, 4.13, 28.08], [1.3, 5.96, 29.58], [1.19, 6.02, 7.38], [-1.19, 6.01, 7.38], [-5.16, 7.03, 48.49], [1.28, 5.47, 48.49], [2.06, 2.25, 48.49], [-1.94, 6.25, 48.49], [-6.44, 8.31, 48.62], [2.55, 4.19, 48.62], [-0.0, 6.75, 48.62], [-3.88, 5.76, 48.62], [-3.31, 8.89, 47.02], [-0.57, 3.62, 47.02], [0.06, 0.25, 47.2], [-3.94, 4.25, 47.21], [-4.55, 10.2, 47.07], [0.67, 2.3, 47.07], [-1.89, 4.86, 47.07], [-1.99, 7.64, 47.07], [-5.27, 6.93, 45.51], [1.39, 5.58, 45.52], [2.06, 2.25, 45.44], [-1.94, 6.25, 45.44], [-6.57, 8.21, 45.49], [2.68, 4.29, 45.5], [0.1, 6.87, 45.5], [-3.98, 5.63, 45.5], [-3.27, 8.93, 43.9], [-0.61, 3.59, 43.9], [0.06, 0.25, 43.9], [-3.94, 4.25, 43.9], [-4.56, 10.21, 43.9], [0.68, 2.29, 43.9], [-1.9, 4.87, 43.9], [-1.98, 7.63, 43.9], [-5.27, 6.93, 42.3], [1.39, 5.59, 42.3], [2.06, 2.25, 42.3], [-1.94, 6.25, 42.3], [-6.56, 8.21, 42.3], [2.68, 4.29, 42.3], [0.1, 6.87, 42.3], [-3.98, 5.63, 42.3], [-3.27, 8.93, 40.69], [-0.61, 3.59, 40.7], [0.06, 0.25, 40.7], [-3.94, 4.25, 40.7], [-4.56, 10.21, 40.7], [0.68, 2.29, 40.7], [-1.9, 4.87, 40.7], [-1.98, 7.63, 40.7], [-5.27, 6.93, 39.09], [1.39, 5.59, 39.09], [2.06, 2.25, 39.09], [-1.94, 6.25, 39.09], [-6.56, 8.21, 39.09], [2.68, 4.29, 39.09], [0.1, 6.87, 39.09], [-3.98, 5.63, 39.09], [-3.27, 8.93, 37.49], [-0.61, 3.59, 37.49], [0.06, 0.25, 37.49], [-3.94, 4.25, 37.49], [-4.56, 10.21, 37.49], [0.68, 2.29, 37.49], [-1.9, 4.87, 37.49], [-1.98, 7.63, 37.49], [-5.28, 6.94, 35.9], [1.41, 5.59, 35.89], [2.05, 2.24, 35.91], [-1.92, 6.26, 35.92], [-6.58, 8.21, 35.84], [2.67, 4.27, 35.85], [0.13, 6.88, 35.9], [-3.97, 5.66, 35.91], [-3.28, 8.95, 34.3], [-0.66, 3.56, 34.26], [0.04, 0.22, 34.31], [-3.93, 4.29, 34.37], [-4.62, 10.19, 34.19], [0.64, 2.27, 34.23], [-1.89, 4.9, 34.28], [-1.97, 7.69, 34.37], [-5.38, 6.91, 32.6], [1.48, 5.72, 32.67], [1.97, 2.24, 32.69], [-1.95, 6.39, 32.72], [-6.67, 8.23, 32.55], [2.62, 4.26, 32.66], [0.11, 6.95, 32.73], [-3.97, 5.72, 32.77], [-3.25, 9.18, 31.1], [-1.18, 3.16, 30.93], [-0.11, 0.31, 31.13], [-3.99, 4.38, 31.27], [-4.75, 10.3, 30.84], [0.65, 2.23, 30.85], [-1.91, 5.08, 31.03], [-1.97, 7.92, 31.44]], "relaxed_positions_A": [[-4.0, 6.01, 8.32], [-4.0, 4.01, 9.7], [-2.0, 4.01, 11.11], [-2.0, 6.01, 12.53], [-4.0, 6.0, 13.95], [-4.0, 8.0, 15.36], [-2.0, 8.0, 16.78], [-2.0, 6.0, 18.19], [-4.0, 6.0, 19.6], [-4.0, 4.0, 21.02], [-2.0, 4.0, 22.43], [-2.0, 6.0, 23.85], [-4.01, 6.04, 25.27], [-0.11, 8.05, 26.68], [-2.07, 3.87, 28.0], [-1.31, 5.83, 29.31], [-2.81, 6.02, 7.38], [-5.19, 6.01, 7.38], [-4.0, 10.01, 8.32], [-4.0, 8.01, 9.7], [-2.0, 8.01, 11.11], [-6.0, 6.01, 12.53], [-4.0, 10.0, 13.95], [-4.0, 12.0, 15.36], [-6.0, 8.0, 16.78], [-6.0, 6.0, 18.19], [-4.0, 10.0, 19.6], [-4.0, 8.0, 21.02], [-2.0, 8.0, 22.43], [-2.0, 10.0, 23.85], [-4.0, 10.02, 25.28], [-3.96, 8.05, 26.72], [-2.02, 8.08, 28.3], [-5.36, 6.16, 29.58], [-2.81, 10.02, 7.38], [-5.19, 10.01, 7.38], [0.01, 2.01, 8.32], [0.0, 0.01, 9.7], [-6.0, 8.01, 11.11], [2.0, 2.0, 12.53], [0.0, 2.0, 13.95], [0.0, 4.0, 15.36], [2.0, 4.0, 16.78], [-6.0, 10.0, 18.19], [0.0, 2.0, 19.6], [0.0, 0.0, 21.02], [-6.0, 8.0, 22.43], [-6.0, 10.0, 23.85], [0.01, 1.95, 25.23], [-0.02, 0.02, 26.73], [-5.98, 7.96, 28.11], [1.96, 2.07, 29.42], [1.19, 2.02, 7.38], [-1.19, 2.01, 7.38], [0.01, 6.01, 8.32], [0.0, 4.01, 9.7], [2.0, 4.01, 11.11], [-2.0, 2.0, 12.53], [0.0, 6.0, 13.95], [0.0, 8.0, 15.36], [-2.0, 4.0, 16.78], [-2.0, 2.0, 18.19], [0.0, 6.0, 19.6], [0.0, 4.0, 21.02], [2.0, 4.0, 22.43], [2.0, 6.0, 23.85], [-0.01, 6.02, 25.28], [-0.06, 3.92, 26.6], [1.89, 4.14, 28.09], [1.32, 5.98, 29.61], [1.19, 6.02, 7.38], [-1.19, 6.01, 7.38], [-5.09, 6.99, 48.42], [1.35, 5.43, 48.42], [2.13, 2.2, 48.43], [-1.87, 6.21, 48.43], [-6.37, 8.27, 48.55], [2.62, 4.15, 48.55], [0.07, 6.7, 48.56], [-3.81, 5.71, 48.55], [-3.24, 8.84, 46.95], [-0.51, 3.57, 46.95], [0.13, 0.21, 47.14], [-3.87, 4.21, 47.14], [-4.48, 10.16, 47.0], [0.73, 2.26, 47.01], [-1.82, 4.82, 47.0], [-1.92, 7.6, 47.01], [-5.2, 6.89, 45.45], [1.45, 5.54, 45.45], [2.13, 2.21, 45.37], [-1.87, 6.21, 45.37], [-6.5, 8.17, 45.43], [2.75, 4.25, 45.43], [0.16, 6.83, 45.43], [-3.91, 5.59, 45.43], [-3.2, 8.88, 43.84], [-0.54, 3.54, 43.84], [0.13, 0.21, 43.84], [-3.87, 4.21, 43.84], [-4.49, 10.17, 43.84], [0.74, 2.25, 43.84], [-1.83, 4.83, 43.84], [-1.91, 7.59, 43.84], [-5.2, 6.88, 42.23], [1.46, 5.55, 42.23], [2.13, 2.21, 42.23], [-1.87, 6.21, 42.23], [-6.49, 8.17, 42.23], [2.74, 4.25, 42.23], [0.17, 6.83, 42.23], [-3.92, 5.59, 42.23], [-3.2, 8.88, 40.63], [-0.54, 3.54, 40.63], [0.13, 0.21, 40.63], [-3.87, 4.21, 40.63], [-4.49, 10.17, 40.63], [0.74, 2.25, 40.63], [-1.83, 4.83, 40.63], [-1.91, 7.59, 40.63], [-5.2, 6.88, 39.02], [1.46, 5.55, 39.03], [2.13, 2.21, 39.02], [-1.87, 6.21, 39.03], [-6.49, 8.17, 39.02], [2.74, 4.25, 39.03], [0.17, 6.83, 39.03], [-3.92, 5.59, 39.03], [-3.2, 8.88, 37.42], [-0.54, 3.54, 37.42], [0.13, 0.21, 37.42], [-3.87, 4.21, 37.42], [-4.49, 10.17, 37.42], [0.74, 2.25, 37.42], [-1.83, 4.83, 37.42], [-1.91, 7.59, 37.42], [-5.21, 6.89, 35.89], [1.47, 5.54, 35.85], [2.12, 2.2, 35.81], [-1.85, 6.21, 35.84], [-6.51, 8.17, 35.8], [2.74, 4.23, 35.8], [0.2, 6.83, 35.86], [-3.91, 5.62, 35.87], [-3.22, 8.89, 34.27], [-0.56, 3.52, 34.23], [0.11, 0.19, 34.2], [-3.86, 4.25, 34.28], [-4.54, 10.15, 34.16], [0.72, 2.24, 34.17], [-1.81, 4.84, 34.26], [-1.9, 7.64, 34.32], [-5.33, 6.71, 31.88], [1.59, 5.61, 32.37], [2.07, 2.19, 32.6], [-1.87, 6.31, 32.66], [-6.47, 8.15, 32.63], [2.81, 4.17, 32.51], [0.23, 6.85, 32.73], [-3.89, 5.63, 32.72], [-3.16, 9.02, 30.94], [-0.94, 3.21, 30.85], [0.3, -0.04, 31.06], [-3.88, 4.27, 31.22], [-4.75, 10.13, 30.78], [0.66, 2.03, 30.79], [-1.81, 5.01, 30.97], [-1.82, 7.76, 31.35]], "largest_force_eV_per_A": 0.066}, "run_times": ["structure search with the learned potential PET-MAD and D3 (168 atoms): 213 s on 16 vCPUs (Intel Xeon).", "r²SCAN+rVV10 potentials and edges of a bulk crystal in our DFT code, 2 runs (2 to 8 atoms): 3 to 4 s each on 16 vCPUs (AMD EPYC).", "HSE06 band edges of a bulk crystal in our DFT code, 2 runs (2 to 8 atoms): 4 to 6 s each on 16 vCPUs (AMD EPYC).", "r²SCAN+rVV10 relaxation of a slab in our DFT code, 3 runs (72 to 168 atoms): 91 to 2,053 s each on 16 vCPUs (AMD EPYC, Intel Xeon).", "r²SCAN+rVV10 single point of a slab in our DFT code, 3 runs (72 to 168 atoms): 46 to 222 s each on 16 vCPUs (AMD EPYC)."]}